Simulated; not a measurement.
{"property": "binding of a point defect to a dislocation", "host": "Pt", "host_structure": "fcc", "dislocation": "1/2⟨110⟩ edge dislocation", "burgers_vector": "1/2⟨110⟩, 2.77 Å long", "line": "⟨112⟩", "glide_plane": "{111}", "defect": "interstitial O", "series": ["Interstitials at the 1/2⟨110⟩ edge dislocation in Pt, by defect", "Interstitial O at the dislocations of Pt, by dislocation", "Interstitial O at the 1/2⟨110⟩ edge dislocation in fcc elements, by host"], "definition": "The defect's energy in the perfect crystal less that at its best place found at the core, each over the same cell without it, so that a positive value means attraction. The defect is defined by the atoms added and removed, and may take any shape.", "cell": "A periodic cell of 744 atoms, 9.6 Å long along the line, has two straight dislocations of opposite sign. Each lies 25 Å from the nearest other, and the cell was strained to cancel its mean normal stresses across the line, which leaves shear stresses of up to 0.5 GPa. Like dislocations repeat every 43 Å on a glide plane, which makes a split or spread core narrower than a lone one. One dislocation takes the defect.", "method": "Plane-wave PAW DFT in our DFT code, at 0 K, with no vibrations or spin–orbit coupling. Every run has a cutoff of 330 eV (the middle of its fade, and below the program's default for many elements), with our DFT code's larger frozen core for Pt, and Gaussian smearing of 0.25 eV. PBEsol relaxed the structures, at its own lattice. The values in r²SCAN and RPBE are single points on those, scaled to each one's own volume. Each supercell's energy follows our DFT code's search for lower electronic states, magnetic ones included. The reference is a perfect supercell of 288 atoms with the same length along the line. Forces are under 0.02 eV/Å, with the atoms over 11 Å across the line from the defect held, on a 1×1×2 k-mesh that is shifted by a quarter step. Half-shifted meshes of 2×2×7 and 3×3×7 in the two cells, run from the same moments with no new search, change PBEsol's binding by +0.01 eV, which is added to each method's value. They also decide between places within 0.08 eV.", "search": "At the core the learned potential PET-MAD made 72 relaxations, from unlike hollows and other places and from random leaps. DFT relaxed 4 structures: the lowest of those. The perfect crystal was searched likewise, with 1 in DFT.", "known_errors": "This kind of calculation narrowly missed its check against measurements. r²SCAN gave 9 of 13 bindings within a factor of 1.5 (median error 18%), while H in Al, N in Fe, O in Ta and Ag in Al were 36 to 70% too weak. Differences between like cases had 13 of 16 signs right, but a median error of 53%, where 50% was allowed. That covers only the hosts Al, Fe, Ni, Cu, Ag, Ta and W. In a test with embedded-atom potentials, this cell bound a vacancy 16% more strongly in Al and 26% more strongly in Cu than a cell over twice as wide. In 5 DFT repeats, a line at least half as long again changed the binding by 0.015 eV (3%) on average. In 11 random cases, a search twice as wide and from another seed changed none by over 0.03 eV (3%). On nine bindings in Al, Cu, Mo and W, eight of them in smaller cells, r²SCAN in VASP differed by 0.012 eV (2%) on average, and by at most 0.035 eV (9%). On 27 in Al, Nb and Ta it differed by 0.029 eV (4%) on average, and most for Fe, whose moments differed too: by 0.12 eV (14%) in Ta, and by 0.23 eV in Nb, where our DFT code found no binding. In 58 tests of r²SCAN, PBEsol and RPBE on small cells, these settings gave forces within 0.5% of those at 600 eV with the default cores.", "binding_energy_eV": {"PBEsol": 1.44, "r²SCAN": 1.4, "RPBE": 1.3}, "agreement": "All find attraction. They span 0.14 eV, or 10% of their mean size.", "by_place": {"about": "PBEsol's binding at each unlike place that it relaxed, on the relaxations' mesh, plus the finer meshes' change of the best place's binding. So the other rows can be 0.1 eV off.", "columns": ["x from the core's middle (Å)", "y", "the clean site's volume (% over the crystal's)", "nearest atoms", "binding (eV)"], "rows": [[-0.6, 1.5, 6.1, "4 Pt at 2.03–2.21 Å", 1.44], [-3.5, 1.6, 4.8, "4 Pt at 2.02–2.16 Å", 1.23], [0.9, 3.8, 5.4, "4 Pt at 1.99–2.08 Å", 1.11]]}, "structures_in_PBEsol": {"about": "Of the main states. Atoms are given in Å from the guest, with z along the line, and at the core y normal to {111}. The crystal's nearest neighbours are 2.77 Å apart. An interstitial's clean site is the six nearest atoms of the clean cell. A Löwdin charge depends on its basis, and suits only a comparison of the two places.", "clean_core": {"atoms_unlike_the_crystal's_by_common_neighbour_analysis_in_4.80_ang_of_line": {"hcp": 6, "other": 8}}, "at_the_core": {"ang_from_the_core's_middle": 1.6, "side": "away from the extra half-plane (stretched)", "clean_site's_Voronoi_volume_percent_over_the_crystal's": 6.1, "nearest_atoms": "4 Pt at 2.03–2.21 Å", "host_atoms_that_moved_over_0.3_bonds": 0, "Lowdin_charge_e": -0.67, "moment_added_to_the_cell_muB": 0.0, "atoms": ["O 0.00 0.00 0.00", "Pt 0.08 2.03 -0.04", "Pt 0.25 -0.26 2.08", "Pt -1.91 -0.22 -0.92", "Pt 2.00 -0.25 -0.89", "Pt 0.11 -2.61 0.55", "Pt -0.23 -0.19 -3.17", "Pt -1.44 1.94 2.32", "Pt -1.17 -2.54 -1.88", "Pt 1.52 1.88 -2.46", "Pt 1.39 -2.57 -1.88", "Pt -1.52 2.01 -2.43", "Pt 1.60 1.98 2.43", "Pt -2.48 -2.47 0.55", "Pt -3.21 -0.11 1.55", "Pt 3.19 -0.15 1.68", "Pt -2.97 2.07 -0.05", "Pt 3.07 2.02 -0.01", "Pt 2.70 -2.50 0.53", "Pt -1.18 -2.52 2.92", "Pt 1.43 -2.54 2.93"]}, "in_the_perfect_crystal": {"nearest_atoms": "4 Pt at 1.99 Å", "host_atoms_that_moved_over_0.3_bonds": 0, "Lowdin_charge_e": -0.63, "moment_added_to_the_cell_muB": 0.0, "atoms": ["O 0.00 0.00 0.00", "Pt -0.01 0.66 -1.87", "Pt 1.62 0.66 0.93", "Pt -0.01 -1.99 0.01", "Pt -1.63 0.66 0.93", "Pt 0.00 0.58 3.15", "Pt 2.76 0.57 -1.59", "Pt 1.37 -1.70 -2.39", "Pt -1.38 -1.70 -2.39", "Pt 0.00 2.83 1.58", "Pt 2.76 -1.70 0.02", "Pt -2.77 0.57 -1.59", "Pt 1.39 2.82 -0.81", "Pt 1.39 -1.70 2.40", "Pt -1.39 2.82 -0.81", "Pt -1.40 -1.70 2.40", "Pt -2.77 -1.70 0.02"]}}, "run_times": ["PBEsol relaxation of the host alone in the dipole's cell, with a search for lower electronic states, in our DFT code (744 atoms): 290 s on one H100.", "a search of a defect's sites and shapes, with the learned potential PET-MAD, 2 runs (288 to 744 atoms): 530 to 737 s each on 16 vCPUs (AMD EPYC).", "PBEsol relaxation of the defect in the dipole's cell, with a search for lower electronic states, in our DFT code, 4 runs (745 atoms): 235 to 259 s each on one H100.", "PBEsol single point of the host alone in the dipole's cell, on a finer mesh, in our DFT code (744 atoms): 273 s on one H100.", "PBEsol single point of the defect in the dipole's cell, on a finer mesh, in our DFT code (745 atoms): 174 s on one H100.", "r²SCAN single point of the defect in the dipole's cell, with a search for lower electronic states, in our DFT code (745 atoms): 407 s on one H100.", "r²SCAN single point of the host alone in the dipole's cell, with a search for lower electronic states, in our DFT code (744 atoms): 395 s on one H100.", "RPBE single point of the defect in the dipole's cell, with a search for lower electronic states, in our DFT code (745 atoms): 219 s on one H100.", "RPBE single point of the host alone in the dipole's cell, with a search for lower electronic states, in our DFT code (744 atoms): 213 s on one H100.", "PBEsol relaxation of the host alone in the perfect supercell, with a search for lower electronic states, in our DFT code (288 atoms): 32 s on one H100.", "PBEsol relaxation of the defect in the perfect supercell, with a search for lower electronic states, in our DFT code (289 atoms): 35 s on one H100.", "PBEsol single point of the host alone in the perfect supercell, on a finer mesh, in our DFT code (288 atoms): 36 s on one H100.", "PBEsol single point of the defect in the perfect supercell, on a finer mesh, in our DFT code (289 atoms): 34 s on one H100.", "r²SCAN single point of the defect in the perfect supercell, with a search for lower electronic states, in our DFT code (289 atoms): 56 s on one H100.", "r²SCAN single point of the host alone in the perfect supercell, with a search for lower electronic states, in our DFT code (288 atoms): 52 s on one H100.", "RPBE single point of the defect in the perfect supercell, with a search for lower electronic states, in our DFT code (289 atoms): 29 s on one H100.", "RPBE single point of the host alone in the perfect supercell, with a search for lower electronic states, in our DFT code (288 atoms): 32 s on one H100."]}